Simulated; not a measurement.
{"formula": "GdMo4C4", "space_group": "I4/m", "property": "orbital make-up of the electronic states", "method": {"name": "r²SCAN, with Löwdin's projections of the states", "program": "our DFT code", "known_error": "In our tests on 61 crystals, our DFT code and VASP agreed within 0.05 eV on a centre and 1 point on a share nine times in ten, but another choice of orbitals often changes a share by 10 to 60% of itself, and typically moves a centre by 0.1 eV, or by 0.3 for an early metal's d and 0.7 for a metal's p."}, "notes": ["Our DFT code projects the states on free atoms' orbitals, made orthogonal by Löwdin's method, and our own script averages over energy, so counts and shares are approximate.", "A shell's centre is the mean energy of the middle 80% of its filled states, over all its element's atoms, and its marks are the means around their 10% and 90% points. Its count includes its share of the bonds, so a formally empty shell has one too.", "r²SCAN puts Gd's filled 4f states about 3 eV too high, and its empty ones too low.", "Energies are from the Fermi level, and states are counted down to −12 eV, or −17 for Gd 5d, Mo 4d and C 2p. A shell may have gaps between its marks, so its centre is a mean and needn't be a level. Weight in a distant band can pull a mark far out, and the centre too.", "Densities of states are of both spins, and are converged to about 5%, except beside narrow peaks and in dips. Those at the Fermi level are averaged over about 0.1 eV, so beside a steep edge they take in its tail.", "The rest of the states lies in shells that aren't named, such as most elements' outer s, or in no orbital, as between the atoms. Most metals' empty p shells aren't projected on, so their neighbours' counts and shares take in part of that weight.", "The d shell of Gd is wide enough to take in part of the neighbours' states, so its weight in the filled states and at the Fermi level can be too high.", "These states are calculated without spin–orbit coupling, which would split Gd 4f.", "The remaining notes are on the crystal's structure and ground state.", "r²SCAN can choose the wrong magnetic order in a metal."], "caution": "The crystal's structure or ground state is in some doubt; see the notes after the results.", "values": {"filled_shells": {"Gd 5d": {"electrons_per_atom": 2.0, "centre_eV": null, "lower_mark_eV": null, "upper_mark_eV": -0.8}, "Gd 4f": {"electrons_per_atom": 7.1, "centre_eV": -5.06, "lower_mark_eV": -5.3, "upper_mark_eV": -4.7}, "Mo 4d": {"electrons_per_atom": 5.0, "centre_eV": -3.69, "lower_mark_eV": null, "upper_mark_eV": -0.7}, "C 2p": {"electrons_per_atom": 3.1, "centre_eV": -4.63, "lower_mark_eV": -6.2, "upper_mark_eV": -2.3}}, "states_at_the_fermi_level_per_eV_per_atom": 0.51, "mean_states_per_eV_per_atom_in_ranges_from_the_fermi_level": {"−1.5 to 0 eV": 0.38, "−0.3 to 0 eV": 0.46, "0 to 0.3 eV": 0.51, "0 to 1.5 eV": 0.53}, "shares_at_the_fermi_level_percent": {"Mo 4d": 73, "C 2p": 12, "Gd 5d": 7, "Gd 4f": 2, "the rest": 7}, "states_at_the_fermi_level_per_eV_per_atom_of_its_element": {"Gd 5d": 0.31, "Gd 4f": 0.071, "Mo 4d": 0.85, "C 2p": 0.14}}, "structure": {"cell": {"a": 8.399, "c": 3.251}, "sites": [["Gd", "2a", 0, 0, 0], ["Mo", "8h", 0.1809, 0.37, 0], ["C", "8h", 0.2668, 0.5989, 0]], "relaxed_in": "r²SCAN", "starting_structure": "a guess, made by putting other elements into another crystal's structure, and relaxing or resizing it with learned potentials"}, "ground_state": {"method": "r²SCAN", "program": "our DFT code", "energy_above_hull_meV_per_atom": 0, "magnetic_order": "antiferromagnetic", "kind_of_order_is_decided_in_this_method": false}, "notes_on_the_results": {"notes": ["Part of Gd 5d lies far down, among the s bands, which pull its lower mark down to −11.2 eV, and can pull its centre too, which comes out at −4.35 eV, so neither is given as a value.", "Part of Mo 4d lies far down, among the s bands, which pull its lower mark down to −8.4 eV, so that isn't given as a value.", "Within 1.5 eV of the Fermi level the density of states, per eV and atom and averaged over about 0.1 eV, is highest (0.66) at +1.45 eV. Within 1.5 eV of the Fermi level it is lowest (0.31) at −1.35 eV.", "The remaining notes are on the crystal's structure and ground state.", "The magnetic order is undecided, since the lowest states are too close to rank with confidence."]}, "run_times": {"this_property": ["Our DFT code, r²SCAN single point with density of states (18 atoms, 363 k-points, 2,646-point k-mesh for the density of states, spin-polarised): 4.8 min on 16 vCPUs (Intel Xeon)."]}}